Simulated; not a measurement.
{"formula": "YRu6P4", "space_group": "P-6m2", "property": "Bader charges", "method": {"name": "r²SCAN, with Bader's analysis of the density", "program": "our DFT code", "known_error": "In our tests on over 100 crystals, our DFT code's and VASP's mean charges of an element differed by 0.01 e in the median, and by about 0.3 e at most, in perchlorates, where our DFT code's match a calculation with all the electrons."}, "notes": ["Sites are numbered by element in the order of the structure's list, and are given only where an element's atoms differ by 0.05 e or more.", "A Bader charge is not an oxidation state: in a salt it's usually smaller, and in an alloy it also counts how the atoms share the space.", "Our own script averages the atoms' charges, and gives any maximum of the density on a bond between two like atoms of a non-metal or metalloid to those atoms.", "Electrons between the atoms, as in an electride, count as an atom's unless the density has a maximum there."], "values": {"mean_charges_e": {"Y": 1.77, "Ru": -0.03, "P": -0.39}, "charges_of_unlike_sites_e": {"Ru1": 0.09, "Ru2": -0.16, "P1": -0.23, "P2": -0.45}, "mean_basin_volumes_Å3": {"Y": 13.4, "Ru": 14.4, "P": 13.3}}, "structure": {"cell": {"a": 6.899, "c": 3.718}, "sites": [["Y", "1a", 0, 0, 0], ["Ru", "3j", 0.5351, 0.4649, 0], ["Ru", "3k", 0.1995, 0.8005, 0.5], ["P", "1c", "1/3", "2/3", 0], ["P", "3k", 0.8107, 0.1893, 0.5]], "relaxed_in": "r²SCAN", "starting_structure": "a guess, made by putting other elements into another crystal's structure, and relaxing or resizing it with learned potentials"}, "ground_state": {"method": "r²SCAN", "program": "our DFT code", "energy_above_hull_meV_per_atom": 5, "magnetic_order": "none"}, "run_times": {"this_property": ["Our DFT code, r²SCAN single point with Bader charges (11 atoms, 637 k-points): 33 s on 4 vCPUs (AMD EPYC)."]}}